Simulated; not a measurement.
{"title": "Diffusion of Li through MoP, as an interstitial", "series": ["Guests in MoP, between the sites", "Li in conducting borides, oxides and phosphides, between the sites"], "method": "Plane-wave PAW DFT in our DFT code, in a neutral periodic cell of the ideal crystal, of fixed size, at 0 K, with no zero-point energy or spin–orbit coupling. The learned potential PET-OMat-S 1.0 proposed starting structures, and gives none of the values. r²SCAN relaxed them with quicker settings: a 2×2×2 k-mesh, a smearing of 0.2 eV, coarser grids, larger cores for a host's late metals, and plane waves that fade out around 390 eV. r²SCAN's energies are single points at those structures, on a 5×5×5 mesh (interpolated from a coarser one) with that cutoff at 450 eV and a search for lower electronic and magnetic states, and are extrapolated from a smearing of 0.1 eV to none. PBEsol, RPBE and optB86b-vdW gave single points on the coarse mesh, with spin only where r²SCAN has moments and with those structures stretched to each one's own lattice, and take r²SCAN's correction for the mesh.", "search": "The potential found 5 forms and tried 16 paths between them. r²SCAN then made 9 relaxations, screened the saddles that could matter by single points, and made 2 climbing-image elastic bands, from bent starts. No saddle's vibrations were calculated. The search lets the guest push out a host atom that stays near, but adds no other defect to the ideal crystal. This is diffusion through the perfect lattice, while in a real film grain boundaries are often much faster.", "definitions": "The migration barrier is the highest saddle of the lowest path found on which the guest can travel without end, over the defect's lowest form. The highest saddle over the guest's own element is the solution energy plus the barrier. The guest comes from body-centred cubic Li. A relaxation volume is by how much the defect would swell the crystal at a fixed shape (which the bulk modulus also assumes), and directions are on the conventional cell's three axes.", "known_errors": "Interstitials' barriers in compounds haven't been checked against measurements. In tests, a final mesh 1.6 times as dense moved 9 barriers by 0.01 eV on average (0.4% of their size, and 0.03 eV at most), and 21 vacancies' formation energies by 0.03 eV on average (1.4% of their size, and 0.13 eV at most). Cells of twice the size moved 14 barriers by 0.09 eV on average (3.0% of their size, and 0.39 eV at most), and 12 vacancies' formation energies by 0.07 eV on average (2.3% of their size, and 0.29 eV at most). VASP in our DFT code's place moved 7 barriers by 0.01 eV on average (0.3% of their size, and 0.02 eV at most), and 4 vacancies' formation energies by 0.01 eV on average (0.3% of their size, and 0.02 eV at most). The search can miss a lower path or form. Of 53 routes that a test searched again, twice as hard and with other potentials, 4 ended with a saddle or a resting form over 0.1 eV lower, and 2 with one that much higher, by up to 23% of the barrier. ", "host": {"name": "MoP", "structure": "WC type", "space_group": "P-6m2 (187)", "r²SCAN lattice constants, Å": [3.236, 3.236, 3.181], "r²SCAN bulk modulus, GPa": 233, "supercell": "128 sites, at least 12.73 Å from their images", "formation energy, eV per atom": {"r²SCAN": -0.71, "PBEsol": -0.76, "RPBE": -0.63, "optB86b-vdW": -0.69}, "r²SCAN mean Bader charges, e": {"Mo": 0.81, "P": -0.81}, "r²SCAN chemical potentials, in eV from the pure elements'": {"Mo-rich": {"Mo": 0.0, "P": -1.41}, "P-rich": {"Mo": -1.41, "P": 0.0}}}, "values": {"migration barrier, eV": {"r²SCAN": 2.26, "PBEsol": 2.2, "RPBE": 2.08, "optB86b-vdW": 2.13}, "solution energy, eV": {"r²SCAN": 1.82, "PBEsol": 1.86, "RPBE": 1.88, "optB86b-vdW": 1.81}, "highest saddle over the guest's own element, eV": {"r²SCAN": 4.08, "PBEsol": 4.05, "RPBE": 3.96, "optB86b-vdW": 3.94}, "directions": "That barrier is for travel along [0 0 1] or any equivalent.", "migration barrier in all three dimensions (an upper bound), eV": {"r²SCAN": 3.32, "PBEsol": 3.2, "RPBE": 3.08, "optB86b-vdW": 3.29}, "agreement": "r²SCAN, PBEsol, RPBE and optB86b-vdW put the migration barrier from 2.08 to 2.26 eV, a spread of 8% of r²SCAN's value."}, "rates": {"about": "Each is log₁₀ of a rate in s⁻¹, as ν exp(−E/kT) with that functional's energy. ν is 12 THz, the frequency in a sine-shaped well of the limiting hop's r²SCAN height, length and mass. That leaves out the entropy and the number of equivalent hops, which can add two or more decades, and an error of 0.1 eV is 0.75 decades at 400 °C.", "one interstitial's passages over the highest saddle": {"100 °C": {"r²SCAN": -17.4, "PBEsol": -16.6, "RPBE": -15.0, "optB86b-vdW": -15.7}, "400 °C": {"r²SCAN": -3.8, "PBEsol": -3.4, "RPBE": -2.5, "optB86b-vdW": -2.8}, "800 °C": {"r²SCAN": 2.5, "PBEsol": 2.8, "RPBE": 3.3, "optB86b-vdW": 3.1}}}, "the lowest form, in r²SCAN": {"form": "The guest lies off the sites, 1.87 Å from the nearest.", "guest's nearest atoms' distances, Å": {"P": [2.03, 2.03, 2.04], "Mo": [2.48, 2.48, 2.48, 2.48, 2.48, 2.48]}, "guest's Bader charge, e": 0.77, "guest's Bader volume, Å³": 2.1, "guest's moment, μB": 0.0, "relaxation volume, Å³": 7.3, "atoms around the guest (x y z from it, Å)": "P 0.00 -2.03 0.00; P 1.76 1.02 0.00; P -1.76 1.02 0.00; Mo 1.64 -0.95 -1.59; Mo 1.64 -0.95 1.59; Mo -1.64 -0.95 -1.59; Mo 0.00 1.90 -1.59; Mo 0.00 1.90 1.59; Mo -1.64 -0.95 1.59"}, "the highest saddle, in r²SCAN": {"on a hop in which": "the guest moves 3.18 Å", "guest's nearest atoms' distances, Å": {"Mo": [2.14, 2.14, 2.14], "P": [2.43, 2.43, 2.43, 2.43, 2.43, 2.43]}, "guest's Bader charge, e": 0.78, "guest's Bader volume, Å³": 2.2, "guest's moment, μB": 0.0, "relaxation volume, Å³": 9.3, "atoms around the guest (x y z from it, Å)": "Mo -1.85 -1.07 0.00; Mo 0.00 2.14 0.00; Mo 1.85 -1.07 0.00; P 0.00 -1.87 1.54; P 0.00 -1.87 -1.54; P -1.62 0.94 1.54; P -1.62 0.94 -1.54; P 1.62 0.94 1.54; P 1.62 0.94 -1.54"}, "path": {"about": "Energies here are r²SCAN's with the quicker settings, over form A, which is the lowest with the final ones. These hops can be repeated without end, and each round advances the guest by 3.18 Å along [0 0 1] on average.", "forms": {"A": {"energy, eV": 0.0, "form": "The guest lies off the sites, 1.87 Å from the nearest."}}, "hops": [{"from": "A", "to": "A", "in which": "the guest moves 3.18 Å", "top, eV": 2.21}]}, "run_times": ["r²SCAN relaxation of the perfect supercell, in our DFT code (128 atoms): 72 s on 16 vCPUs (AMD EPYC).", "r²SCAN single points at the full cutoff, on the fine mesh with a search for lower electronic states, and on the coarse mesh, in our DFT code (128 atoms): 1,116 s on 16 vCPUs (Intel Xeon).", "single points in PBEsol, RPBE, optB86b-vdW, in our DFT code (128 atoms): 131 s on 8 vCPUs (AMD EPYC).", "relaxations of a reference crystal or molecule in each functional, in our DFT code, 8 runs (1 to 8 atoms): 5 to 62 s each on 8 vCPUs (AMD EPYC, Intel Xeon).", "a search for forms and paths with the learned potential PET-OMat-S 1.0, which only proposes structures (129 atoms): 264 s on 8 vCPUs (AMD EPYC).", "a stretch of the search for the lowest path, which is many r²SCAN relaxations and elastic bands, in our DFT code (129 atoms): 97 s on one H100.", "r²SCAN single points at the full cutoff, on the fine mesh with a search for lower electronic states, and on the coarse mesh, in our DFT code, 3 runs (129 atoms): 33 to 39 s each on one H100.", "single points in PBEsol, RPBE, optB86b-vdW, in our DFT code (129 atoms): 31 s on one H100."]}